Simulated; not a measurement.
{"formula": "Pt5Sb2", "space_group": "Cmcm", "property": "Bader charges", "method": {"name": "r²SCAN, with Bader's analysis of the density", "program": "our DFT code", "known_error": "In our tests on over 100 crystals, our DFT code's and VASP's mean charges of an element differed by 0.01 e in the median, and by about 0.3 e at most, in perchlorates, where our DFT code's match a calculation with all the electrons."}, "notes": ["A Bader charge is not an oxidation state: in a salt it's usually smaller, and in an alloy it also counts how the atoms share the space.", "Our own script averages the atoms' charges, and gives any maximum of the density on a bond between two like atoms of a non-metal or metalloid to those atoms.", "Electrons between the atoms, as in an electride, count as an atom's unless the density has a maximum there.", "The values leave out spin–orbit coupling."], "structure": {"cell": {"a": 10.859, "b": 6.219, "c": 7.501}, "sites": [["Pt", "4c", 0, 0.1133, 0.25], ["Pt", "16h", 0.1274, 0.2097, 0.5657], ["Sb", "8g", 0.1663, 0.4205, 0.25]], "relaxed_in": "r²SCAN", "starting_structure": "a guess, made by putting other elements into another crystal's structure, and relaxing or resizing it with learned potentials"}, "values": {"mean_charges_e": {"Pt": -0.37, "Sb": 0.92}, "mean_basin_volumes_Å3": {"Pt": 18.4, "Sb": 17.4}}, "ground_state": {"method": "r²SCAN", "program": "our DFT code", "energy_above_hull_meV_per_atom": 0, "magnetic_order": "none"}, "run_times": {"this_property": ["Our DFT code, r²SCAN single point with Bader charges (14 atoms, 384 k-points): 18 s on 16 vCPUs (AMD EPYC)."]}}